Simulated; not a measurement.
{"title": "Diffusion of Pd through ordered Ti₂CN, as an interstitial", "series": ["Guests in ordered Ti₂CN, between the sites", "Pd in conducting nitrides, between the sites"], "method": "Plane-wave PAW DFT in our DFT code, in a neutral periodic cell of the ideal crystal, of fixed size, at 0 K, with no zero-point energy or spin–orbit coupling. The learned potential PET-OMat-S 1.0 proposed starting structures, and gives none of the values. r²SCAN relaxed them with quicker settings: a 2×2×2 k-mesh, a smearing of 0.2 eV, coarser grids, larger cores for a host's late metals, and plane waves that fade out around 390 eV. r²SCAN's energies are single points at those structures, on a 6×6×6 mesh (interpolated from a coarser one) with that cutoff at 510 eV and a search for lower electronic and magnetic states, and are extrapolated from a smearing of 0.1 eV to none. PBEsol, RPBE and optB86b-vdW gave single points on the coarse mesh, with spin only where r²SCAN has moments and with those structures stretched to each one's own lattice, and take r²SCAN's correction for the mesh.", "search": "The potential found 42 forms and tried 99 paths between them. r²SCAN then made 23 relaxations, screened the saddles that could matter by single points, and made 6 climbing-image elastic bands, from bent starts. No saddle's vibrations were calculated. The search lets the guest push out a host atom that stays near, but adds no other defect to the ideal crystal. This is diffusion through the perfect lattice, while in a real film grain boundaries are often much faster.", "definitions": "The migration barrier is the highest saddle of the lowest path found on which the guest can travel without end, over the defect's lowest form. The highest saddle over the guest's own element is the solution energy plus the barrier. The guest comes from face-centred cubic Pd. The host's formation energy takes its carbon from diamond. A relaxation volume is by how much the defect would swell the crystal at a fixed shape (which the bulk modulus also assumes), and directions are on the conventional cell's three axes.", "known_errors": "Interstitials' barriers in compounds haven't been checked against measurements. In tests, a final mesh 1.6 times as dense moved 9 barriers by 0.01 eV on average (0.4% of their size, and 0.03 eV at most), and 21 vacancies' formation energies by 0.03 eV on average (1.4% of their size, and 0.13 eV at most). Cells of twice the size moved 14 barriers by 0.09 eV on average (3.0% of their size, and 0.39 eV at most), and 12 vacancies' formation energies by 0.07 eV on average (2.3% of their size, and 0.29 eV at most). VASP in our DFT code's place moved 7 barriers by 0.01 eV on average (0.3% of their size, and 0.02 eV at most), and 4 vacancies' formation energies by 0.01 eV on average (0.3% of their size, and 0.02 eV at most). The search can miss a lower path or form. Of 53 routes that a test searched again, twice as hard and with other potentials, 4 ended with a saddle or a resting form over 0.1 eV lower, and 2 with one that much higher, by up to 23% of the barrier. ", "host": {"name": "ordered Ti₂CN", "structure": "rock salt with C and N in the γ-LiFeO₂ order, as a model of the random alloy", "space_group": "I4_1/amd (141)", "r²SCAN lattice constants, Å": [4.272, 4.272, 8.582], "r²SCAN bulk modulus, GPa": 280, "supercell": "128 sites, at least 12.08 Å from their images", "formation energy, eV per atom": {"r²SCAN": -1.54, "PBEsol": -1.47, "RPBE": -1.24, "optB86b-vdW": -1.49}, "r²SCAN mean Bader charges, e": {"Ti": 1.83, "C": -1.9, "N": -1.76}}, "values": {"migration barrier, eV": {"r²SCAN": 1.72, "PBEsol": 2.26, "RPBE": 1.88, "optB86b-vdW": 2.04}, "solution energy, eV": {"r²SCAN": 8.24, "PBEsol": 7.66, "RPBE": 7.55, "optB86b-vdW": 7.78}, "highest saddle over the guest's own element, eV": {"r²SCAN": 9.96, "PBEsol": 9.92, "RPBE": 9.43, "optB86b-vdW": 9.83}, "directions": "That barrier is for travel along [1 0 0] or any equivalent.", "migration barrier in all three dimensions, eV": {"r²SCAN": 1.97, "PBEsol": 2.56, "RPBE": 2.14, "optB86b-vdW": 2.31}, "with the guest never resting on a host atom's site": {"lowest such form over the lowest of all, eV": {"r²SCAN": 1.02, "PBEsol": 1.7, "RPBE": 1.26, "optB86b-vdW": 1.47}, "migration barrier from that form, eV": {"r²SCAN": 0.7, "PBEsol": 0.55, "RPBE": 0.62, "optB86b-vdW": 0.57}}, "agreement": "r²SCAN, PBEsol, RPBE and optB86b-vdW put the migration barrier from 1.72 to 2.26 eV, a spread of 31% of r²SCAN's value."}, "rates": {"about": "Each is log₁₀ of a rate in s⁻¹, as ν exp(−E/kT) with that functional's energy. ν is 2.6 THz, the frequency in a sine-shaped well of the limiting hop's r²SCAN height, length and mass. That leaves out the entropy and the number of equivalent hops, which can add two or more decades, and an error of 0.1 eV is 0.75 decades at 400 °C.", "one interstitial's passages over the highest saddle": {"100 °C": {"r²SCAN": -10.8, "PBEsol": -18.0, "RPBE": -13.0, "optB86b-vdW": -15.2}, "400 °C": {"r²SCAN": -0.4, "PBEsol": -4.5, "RPBE": -1.7, "optB86b-vdW": -2.9}, "800 °C": {"r²SCAN": 4.4, "PBEsol": 1.8, "RPBE": 3.6, "optB86b-vdW": 2.8}}}, "the lowest form, in r²SCAN": {"form": "The guest is on a site of N, 0.08 Å from its centre. An atom of N (3.0 Å from the guest) stands on a site of C. An atom of C (2.1 Å from the guest) lies off the sites, 1.49 Å from an atom of C.", "guest's nearest atoms' distances, Å": {"C": [2.07], "Ti": [2.35, 2.35, 2.41, 2.41, 2.44, 2.5]}, "guest's Bader charge, e": -0.75, "guest's Bader volume, Å³": 15.8, "guest's moment, μB": 0.0, "relaxation volume, Å³": 20.8, "atoms around the guest (x y z from it, Å)": "C -1.52 1.01 -0.98; Ti 0.02 -2.35 -0.04; Ti 0.03 0.06 2.35; Ti 2.41 0.07 -0.05; Ti 0.06 0.14 -2.41; Ti 0.06 2.44 -0.09; Ti -2.49 -0.17 0.20; C -2.12 0.17 -2.07; C 0.01 -2.09 2.11; C -2.12 2.08 -0.14; C 2.15 -2.08 -0.04; N 0.00 -2.06 -2.19; C 0.00 2.20 2.09; N 2.17 0.07 2.14; N -2.16 -2.15 -0.01; N -2.16 0.03 2.18; C 2.17 0.08 -2.20; C 2.16 2.21 -0.05; N 0.09 2.30 -2.31"}, "the highest saddle, in r²SCAN": {"on a hop in which": "the guest moves 2.13 Å", "guest's nearest atoms' distances, Å": {"N": [1.91], "C": [1.94, 2.45, 2.45], "Ti": [2.07, 2.26]}, "guest's Bader charge, e": -0.08, "guest's Bader volume, Å³": 12.7, "guest's moment, μB": 0.0, "relaxation volume, Å³": 25.0, "atoms around the guest (x y z from it, Å)": "N -1.58 0.00 -1.07; C 1.02 0.00 1.65; Ti 1.54 0.00 -1.38; Ti -1.45 0.00 1.73; C 0.97 2.09 -0.85; C 0.97 -2.09 -0.85; Ti -1.28 2.13 -0.87; Ti -1.28 -2.13 -0.87; Ti 0.93 2.11 1.38; Ti 0.93 -2.11 1.38; N -1.27 2.12 1.43; N -1.27 -2.12 1.43; N 0.91 0.00 -3.15; Ti -1.29 0.00 -3.03; N 3.29 0.00 -0.78; Ti 3.09 0.00 1.44"}, "path": {"about": "Energies here are r²SCAN's with the quicker settings, over form A, which is the lowest with the final ones. These hops can be repeated without end, and each round advances the guest by 2.14 Å along [1 0 0] on average.", "forms": {"A": {"energy, eV": 0.0, "form": "The guest is on a site of N, 0.08 Å from its centre. An atom of N (3.0 Å from the guest) stands on a site of C. An atom of C (2.1 Å from the guest) lies off the sites, 1.49 Å from an atom of C."}, "B": {"energy, eV": 1.12, "form": "The guest lies off the sites, 1.79 Å from the nearest."}}, "hops": [{"from": "B", "to": "B", "in which": "the guest moves 2.13 Å", "top, eV": 1.83}]}, "run_times": ["r²SCAN relaxation of the perfect supercell, in our DFT code (128 atoms): 63 s on 16 vCPUs (AMD EPYC).", "r²SCAN single points at the full cutoff, on the fine mesh with a search for lower electronic states, and on the coarse mesh, in our DFT code (128 atoms): 909 s on 16 vCPUs (AMD EPYC).", "single points in PBEsol, RPBE, optB86b-vdW, in our DFT code (128 atoms): 143 s on 8 vCPUs (AMD EPYC).", "relaxations of a reference crystal or molecule in each functional, in our DFT code, 10 runs (1 to 8 atoms): 5 to 119 s each on 8 vCPUs (AMD EPYC, Intel Xeon).", "a search for forms and paths with the learned potential PET-OMat-S 1.0, which only proposes structures, 2 runs (129 atoms): 2,267 to 3,116 s each on 8 vCPUs (Intel Xeon).", "a stretch of the search for the lowest path, which is many r²SCAN relaxations and elastic bands, in our DFT code (129 atoms): 158 s on one H100.", "r²SCAN single points at the full cutoff, on the fine mesh with a search for lower electronic states, and on the coarse mesh, in our DFT code, 4 runs (129 atoms): 39 to 48 s each on one H100.", "single points in PBEsol, RPBE, optB86b-vdW, in our DFT code (129 atoms): 30 s on one H100."]}